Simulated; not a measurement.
{"property": "migration barrier, by several methods", "host": "InGaAs2", "host_structure": "ordered zinc-blende", "defect": "interstitial Ge", "charge": 2, "unpaired_electrons": 0, "definition": "The highest point of the lowest path that was found on which the guest can travel without end in at least one direction, counted from the defect's lowest form (a form is a relaxed local minimum), at a fixed charge and spin. As for diffusion in equilibrium, the path needn't pass through that form, though a guest that starts there has to get out of it first. The guest may take a host atom's site while that atom stays beside it (within 3.3 Å for the lowest form, unless the path has a lower one, and about 4.7 Å on the way, or 0.3 Å more in the larger cell). It leaves out the energy to form the defect, and any trapping at others. That path is r²SCAN's, for travel within the (0 0 1) plane, to within about 0.05 eV. A rough first look in r²SCAN tried the charges +4, +2 and 0, and set aside +4, for which it had no lowest form that held its carriers. This one was taken as the lowest of the rest over part of the gap. It needn't be the stable one at a given Fermi level.", "in_every_method": "The structures are r²SCAN's, in fixed supercells on the host's r²SCAN lattice, and the other methods' values are at those. A method shares the doubts of those that it builds on. There is no zero-point, thermal or spin–orbit term, and the two functionals have no added dispersion term. The values are for supercells with no spin polarisation, and a state with opposite moments on two parts of the defect can be lower. A charged cell has a uniform background, and no correction, which would nearly cancel in a barrier.", "check_against_measurements": "The measured barriers were of guests and vacancies, mostly in silicon, all under 2.1 eV, and none of a halogen. RPA+ and CCSD(T) came no nearer than r²SCAN. The search can miss a lower form or path, which no later method would mend, and a measured barrier can include trapping or be along a harder direction.", "methods": [{"method": "r²SCAN", "program": "dft", "how": "Plane-wave PAW DFT, on the host's r²SCAN lattice, with the supercell fixed and all atoms free. Forms were relaxed from many starts and joined by climbing-image elastic bands, in r²SCAN at 420 eV, in 64 sites with 2×2×2 k-points. The search then went on from its low forms and hops in 144 sites with one mean-value k-point. In all it took 142 relaxations and 97 bands in r²SCAN. r²SCAN's barrier is from single points on the deciding structures, at 520 eV with 2×2×2 k-points. Those runs were made earlier, and aren't among the times below.", "known_error": "It missed 20 measured barriers in covalent semiconductors by 0.11 eV on average (at worst 0.75 too low).", "barrier_eV": 1.03}, {"method": "HSE06", "program": "dft", "how": "r²SCAN's value, plus the change from r²SCAN to HSE06 in self-consistent single points, in 64 sites at 520 eV with 2×2×2 k-points.", "known_error": "It missed 20 measured barriers in covalent semiconductors by 0.14 eV on average (at worst 0.76 too low).", "barrier_eV": 1.18}, {"method": "RPA+ on r²SCAN's orbitals", "program": "dft", "how": "r²SCAN's value, plus the change from r²SCAN to exact exchange with random-phase correlation and a local short-range correction, evaluated once on r²SCAN's orbitals. That is for the whole cell of 64 sites at 500 eV, without the cores' correlation, at the one k-point (½, ½, 0).", "known_error": "It missed 19 measured barriers in covalent semiconductors by 0.11 eV on average (at worst 0.78 too low). Another k-point moved its change by up to 0.24 eV in a test with a small gap, and by 0.03 or less in four others.", "barrier_eV": 0.98, "each_run_with_its_scf": ["38.0 minutes on 32 vCPUs, with 27 GiB", "38.9 minutes on 32 vCPUs, with 28 GiB"]}, {"method": "RPA+ on HSE06's orbitals", "program": "dft", "how": "HSE06's value, plus the change from HSE06 to exact exchange with random-phase correlation and a local short-range correction, evaluated once on HSE06's orbitals. That is for the whole cell of 64 sites at 500 eV, without the cores' correlation, at the one k-point (½, ½, 0).", "known_error": "It missed 20 measured barriers in covalent semiconductors by 0.11 eV on average (at worst 0.77 too low). Other k-points moved its change by up to 0.05 eV in five hops in Si and Ge.", "doubts": ["Some of these results are doubtful; see the notes after them."], "barrier_eV": 1.01, "each_run_with_its_scf": ["70.7 minutes on 60 vCPUs, with 49 GiB", "91.8 minutes on 60 vCPUs, with 49 GiB"], "notes_on_the_results": {"doubts": ["The program warned of gap_may_close, as given below."]}}, {"method": "CCSD(T) embedded in RPA+", "program": "dft", "how": "The value in RPA+ on HSE06's orbitals, plus the change when coupled cluster with singles, doubles and perturbative triples replaces it for a region around the defect, in the same cell and at the same k-point. It keeps about 8 to 11 virtual natural orbitals for each occupied one, with an MP2 correction for more. The rest of the crystal stays in RPA+.", "known_error": "It missed 20 measured barriers in covalent semiconductors by 0.11 eV on average (at worst 0.73 too low). A larger region or more virtual orbitals moved it by up to 0.03 eV in five simple closed-shell hops.", "why_null": "It wasn't run, since a region of whole shells, with all the nearest neighbours of the atoms that change, would have over about 48 occupied orbitals, the limit that was set for these machines' memory.", "barrier_eV": null}], "warnings_in_those_runs": {"gap_may_close": "In an SCF for embedding: The band gap may be spurious or overestimated because this calculation uses exact exchange with too few k-points."}, "structures": {"about": "r²SCAN's places in the smaller cell, in Å, of the atoms near the change, at the minimum and then at the saddle, where like atoms are paired by nearness. The saddle needn't lie beside the minimum, so the arrows needn't show a single hop, and an atom's periodic image may be nearer to the guest than the place that is shown.", "unit_cell_ang": [[4.153, 0.0, 0.0], [0.0, 4.153, 0.0], [0.0, 0.0, 5.924]], "supercell_ang": [[0.0, 0.0, 11.847], [8.305, 8.305, 5.924], [-8.305, 8.305, -5.924]], "atoms": ["Ge 0.00 0.00 0.00 → -1.35 1.03 1.34", "As -2.13 0.00 1.41 → -2.12 -1.00 1.98", "Ga -2.17 2.17 0.00 → -2.04 2.73 -0.36", "Ga -2.17 -2.17 0.00 → -2.06 -2.39 -0.12", "As 0.00 2.13 -1.41 → 0.07 2.17 -1.48", "As 2.13 0.00 1.41 → 2.02 0.02 1.32", "As 0.00 -2.14 -1.40 → 0.01 -2.08 -1.38", "In -4.27 0.00 3.05 → -4.34 -0.03 3.13", "In 0.00 0.00 3.12 → 0.28 -0.15 3.29", "Ga 2.17 2.17 0.00 → 2.08 2.14 0.00", "Ga 2.17 -2.17 0.00 → 2.07 -2.10 0.00", "In 0.00 0.00 -3.12 → -0.02 0.00 -2.98"]}, "run_times": ["r²SCAN single point, in the DFT code, 2 runs (65 atoms): 32 s each on 16 vCPUs (AMD EPYC).", "HSE06 single point, in the DFT code, 2 runs (65 atoms): 209 to 238 s each on 16 vCPUs (AMD EPYC).", "RPA+ single point on r²SCAN's orbitals, in the DFT code, 2 runs (65 atoms): 2,285 to 2,333 s each on 32 vCPUs (AMD EPYC).", "RPA+ single point on HSE06's orbitals, in the DFT code, with no result, 2 runs (65 atoms): 1,031 to 1,229 s each on 32 vCPUs (AMD EPYC).", "RPA+ single point on HSE06's orbitals, in the DFT code, 2 runs (65 atoms): 4,246 to 5,507 s each on 60 vCPUs (Intel Xeon)."]}